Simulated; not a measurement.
{"series": "Single impacts of H on bare W(110), along the normal, aimed at a point 0.1 Å from the highest W atom", "what_changes": "the impact's energy", "about": "These values are gathered from the members' own records, and the series may have further members that aren't given here. A pair of members is compared in the methods that have both. The methods disagree on it if two put it in opposite orders, each by more than any stated margin, and it's otherwise too close to tell if one is within that margin. Signs are counted likewise. A percentage is null where the mean size is within the margin. Agreement between methods doesn't show that they're right.", "quantities": [{"quantity": "the share of its energy that the projectile takes away, in %", "methods_and_checks": ["Each value is from one trajectory of a neutral atom into a slab at rest, by Born–Oppenheimer dynamics in VASP in the functional that is named. It hasn't been checked against measurements. The periodic cells are small, which can change what leaves and the damage. Such cells were tested against much larger ones with Ar, on a learned potential. Where either cell lost an atom off its top, both lost as many in about 70%. The counts of broken bonds differed by 28% of their mean. Bonds are judged by distance."], "members": [{"member": "5 eV", "note": "In r²SCAN: The H is reflected, and keeps 4.91 eV (98.3% of its energy). Nothing else leaves within 74 fs. No bond is left broken or new. The share leaves out the H's loss to the metal's electrons, which may well be the larger.", "r²SCAN": 98.3}, {"member": "25 eV", "note": "In r²SCAN: The H is reflected, and keeps 24.55 eV (98.2% of its energy). Nothing else leaves within 70 fs. No bond is left broken or new. The share leaves out the H's loss to the metal's electrons, which may well be the larger.", "r²SCAN": 98.2}]}, {"quantity": "the projectile's greatest depth beneath the host's highest atom, in Å", "methods_and_checks": ["Each value is from one trajectory of a neutral atom into a slab at rest, by Born–Oppenheimer dynamics in VASP in the functional that is named. It hasn't been checked against measurements."], "members": [{"member": "5 eV", "r²SCAN": -1.09}, {"member": "25 eV", "r²SCAN": -0.8}]}, {"quantity": "the greatest kinetic energy of any of the slab's atoms, in eV", "methods_and_checks": ["Each value is from one trajectory of a neutral atom into a slab at rest, by Born–Oppenheimer dynamics in VASP in the functional that is named. It hasn't been checked against measurements."], "members": [{"member": "5 eV", "r²SCAN": 0.11}, {"member": "25 eV", "r²SCAN": 0.52}]}, {"quantity": "the potential energy at the step with the greatest force on the projectile, in eV", "methods_and_checks": ["Single points in VASP on structures from one r²SCAN trajectory for each member, counted from the slab at rest and the projectile far away. All the methods share those structures, and what an impact leaves is partly chance, so their agreement doesn't make a jump between members a trend. No such energy has been checked against a measurement."], "members": [{"member": "5 eV", "r²SCAN": 5.02, "r²SCAN+rVV10": 5.0, "PBEsol": 4.95, "RPBE": 5.3}, {"member": "25 eV", "r²SCAN": 24.71, "r²SCAN+rVV10": 24.7, "PBEsol": 24.66, "RPBE": 25.1}], "agreement": {"margin": 0.2, "all methods": {"on_each_member's_sign": {"agree": 2, "disagree": 0}, "on_each_pair's_order": {"agree": 1, "disagree": 0}}, "r²SCAN+rVV10 against r²SCAN": {"on_each_member's_sign": {"agree": 2, "disagree": 0}, "on_each_pair's_order": {"agree": 1, "disagree": 0}, "mean_difference": -0.015, "mean_absolute_difference_as_percent_of_the_mean_size": 0.1, "mean_absolute_difference_in_changes_between_members_as_percent_of_their_mean_size": 0.1}, "PBEsol against r²SCAN": {"on_each_member's_sign": {"agree": 2, "disagree": 0}, "on_each_pair's_order": {"agree": 1, "disagree": 0}, "mean_difference": -0.06, "mean_absolute_difference_as_percent_of_the_mean_size": 0.4, "mean_absolute_difference_in_changes_between_members_as_percent_of_their_mean_size": 0.1}, "RPBE against r²SCAN": {"on_each_member's_sign": {"agree": 2, "disagree": 0}, "on_each_pair's_order": {"agree": 1, "disagree": 0}, "mean_difference": 0.335, "mean_absolute_difference_as_percent_of_the_mean_size": 2.3, "mean_absolute_difference_in_changes_between_members_as_percent_of_their_mean_size": 0.6}}}]}